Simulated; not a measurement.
{"series": "Thermal ALD from MoO2Cl2 and H2O", "what_changes": "the film or its face", "about": "These values are gathered from the members' own records, and the series may have further members that aren't given here. A pair of members is compared in the methods that have both. The methods disagree on it if two put it in opposite orders, each by more than any stated margin, and it's otherwise too close to tell if one is within that margin. Signs are counted likewise. A percentage is null where the mean size is within the margin. Agreement between methods doesn't show that they're right.", "quantities": [{"quantity": "the width of the film's window of self-limited growth up to 400 °C, in K (25 for each temperature in it)", "methods_and_checks": ["Our own mean-field simulations of thermal ALD on one face of the film, every 25 °C from 50 to 650 °C, with rate constants from plane-wave DFT: rev-vdW-DF2's structures and vibrations, and each functional's single points. Doses are 10 Pa of the precursor for 2 s and 100 Pa of each co-reactant for 10 s. optB88-vdW is close kin to rev-vdW-DF2, and RPBE has no dispersion, which can give a molecule a false barrier to landing. The model has only the film's own surface and buries free carbon only where a quantity says so, so it can miss the decomposition that ends a real window. It assumes that by-products never return, so that an uphill cycle can run, that a dose of Si or B limits itself, and that just one layer of a compound film can react in a cycle, and mixes freely. It also assumes that H and a co-reactant's own species don't crowd the precursor's, though in DFT's layers they do. Many windows rest on that, so a note gives rev-vdW-DF2's value with shared crowding where it differs. Each cycle has its own list of steps, whose choice can change a carbon-bearing precursor's growth hundreds of times, and decide whether there is any. A full layer can jam, since a step's products need their whole size in it, which can give a false lack of growth. Growth can be very sensitive to those sizes: making one residue 7% smaller cut one cycle's a hundredfold, and giving fragments that differ only in H their own sizes, in place of one, moved some onsets by over 200 K, in several functionals alike. Growth counts as the film's where it's near its composition, the precursor doesn't go on depositing with its residues, and no one foreign solid stays favoured, with over one atom a nm² of its foreign elements on the face, through all the doses (in unlimited growth, the precursor's) of the last cycle, or of most of the last ones where they swing. One usually is after some dose, so a real film may be impure. Growth doesn't count as self-limited where a longer dose of the precursor, or of a co-reactant with Al or Zn, was found to raise the deposit steeply, to several layers. All four functionals put every checked deposition from a halide, a carbonyl or RuO4 too far uphill, by about half of its enthalpy's mean size, so a lack of growth, or etching, may be false even where they agree. This model missed our pass mark against published processes (70% of each outcome right, and temperatures within 50 K, better than guessing their median and 75% in order). So did an earlier version, whose cases guided its changes. It ran at its own doses, on flat faces, and is fitted to no case, but wasn't built blind to any. Growth counted, self-limited or not, at any temperature that the paper tried, unless one foreign solid stayed favoured. The figures are rev-vdW-DF2's. Its new cases are too few for a pass. Of 6 processes that grew the metal, it grew it in 3, but all of those are just old cases with one more dose. In 6 that grew an oxide or a nitride, it grew no metal, but nothing else either. For 7 precursors, its temperatures of decomposition were a mean 219 K from the published ones (42% of the absolute temperature; +162 K with its sign), or 120 K (23%; +40 K) if their carbon can become graphite, against 85 K for guessing their median. Many of the published ones are only upper bounds, and one is disputed. On the old cases, which are no test of the changes, it grew the metal in 19 of the 24 that did (RPBE in 4, and rev-vdW-DF2 in 2 if every adsorbate crowds every other), and wrongly in 3 of the 11 that didn't. It was off by 78 K (16%; +58 K) in 18 lowest reported temperatures of growth, against 47 K for guessing, and by 267 K (50%; +255 K) in 8 of decomposition, or 126 K (24%; +37 K) with graphite, against 86 K. Temperatures outside 50 to 650 °C count as those ends, and without graphite 9 of the 15 precursors didn't decompose below 650 °C. Most of the processes that grew the metal burn the ligands of Ru, Rh or Ir, and none confirms the model's growth from a chloride, or of a silicide or an aluminide. The model also missed our pass mark on published processes for Co, Cu, Ni, Pt, W and four nitrides, with no silicide or aluminide among them. They were listed beforehand, but the model was then changed after runs on closely related cycles, and a few weren't calculated. In rev-vdW-DF2 it grew the metal in 13 of 15 that did (7 if every adsorbate crowds every other, and 4 in RPBE), though two of those were only a Cu precursor's own decomposition. The count stayed at 13 until more of nitrogen's steps were added, which made it 14, but that came after these results had been seen, so the gain is no test. It grew the metal in just 2 of 12 more that had been set aside as poorer tests. It grew a conducting nitride in 2 of 10 that did, and only from 450 °C. Of 28 that gave an oxide, another nitride or nothing, it wrongly grew the conductor in 11 (4 with that crowding), and nothing in 14. With O₂ or O₃ as the only co-reactant, all 12 processes of Co, Cu, Ni and W really gave oxides, but it gave the metal in 7. It was off by a mean 122 K (23% of the absolute temperature; +89 K with its sign) in 11 lowest reported temperatures of growth, most of all on the nitrides, against 79 K for guessing their median. In 11 temperatures of decomposition, many only bounds and none on Cu or Ni, it was off by 264 K (51%; +264 K), or 135 K (26%; +84 K) with graphite, against 66 K. Those figures count as 650 °C the 2 that didn't grow below that, and the 7 that didn't decompose (1 with graphite)."], "members": [{"member": "Mo(110)", "note": "Near or below the simulated amounts of O*, DFT's layers rebuild the face or react, so their saturation is unsure, and a real face may go on reacting.", "rev-vdW-DF2": 0.0, "r²SCAN+rVV10": 0.0, "optB88-vdW": 0.0, "RPBE": 0.0}, {"member": "Mo(111)", "note": "MoO2Cl or MoO3 leaves as fast as its vapour pressure in the model allows at 625 to 650 °C in rev-vdW-DF2; 500 °C in r²SCAN+rVV10; 300 to 350 °C in RPBE. That rate is an upper bound, and the pressure can be several powers of ten off, so any etching, onset or end of growth there is unsure. Up to 400 °C the film is etched as MoO3 in only some functionals (325 to 400 °C in RPBE), so that may be their error. At 325 °C that gas's vapour pressure is about 1e-17 Pa in rev-vdW-DF2, 1e-21 Pa in r²SCAN+rVV10, 1e-19 Pa in optB88-vdW and 1e-6 Pa in RPBE. Up to 400 °C the film is etched as MoO2Cl in only some functionals (300 °C in RPBE), so that may be their error. At 300 °C that gas's vapour pressure is about 1e-11 Pa in rev-vdW-DF2, 1e-13 Pa in r²SCAN+rVV10, 1e-12 Pa in optB88-vdW and 1e1 Pa in RPBE. In rev-vdW-DF2 at 125 to 650 °C the cycles leave over 1.5 units of adsorbed oxide on each nm². Its crowding is from DFT's layers, which from 5 or 6 units a nm² are two storeys of linked oxide, so a real face may go on oxidising. Those curves are unsure among O*, and any oxyhalides keep their footprints. Near or below the simulated amounts of O*, DFT's layers rebuild the face or react, so their saturation is unsure, and a real face may go on reacting.", "rev-vdW-DF2": 0.0, "r²SCAN+rVV10": 0.0, "optB88-vdW": 0.0, "RPBE": 0.0}, {"member": "Mo(321)", "note": "In the model all sites are alike, and each fragment and top has the best place that was found, so on this face every site can act as the step's edge, and the terraces have no paths of their own. Near or below the simulated amounts of O*, DFT's layers rebuild the face or react, so their saturation is unsure, and a real face may go on reacting.", "rev-vdW-DF2": 0.0, "r²SCAN+rVV10": 0.0, "optB88-vdW": 0.0, "RPBE": 0.0}], "agreement": {"margin": 25.0, "all methods but RPBE": {"on_each_member's_sign": {"agree": 0, "disagree": 0, "too_close_to_tell": 3}, "on_each_pair's_order": {"agree": 0, "disagree": 0, "too_close_to_tell": 3}}, "all methods": {"on_each_member's_sign": {"agree": 0, "disagree": 0, "too_close_to_tell": 3}, "on_each_pair's_order": {"agree": 0, "disagree": 0, "too_close_to_tell": 3}}, "r²SCAN+rVV10 against rev-vdW-DF2": {"on_each_member's_sign": {"agree": 0, "disagree": 0, "too_close_to_tell": 3}, "on_each_pair's_order": {"agree": 0, "disagree": 0, "too_close_to_tell": 3}, "mean_difference": 0.0, "mean_absolute_difference_as_percent_of_the_mean_size": null, "mean_absolute_difference_in_changes_between_members_as_percent_of_their_mean_size": null}, "optB88-vdW against rev-vdW-DF2": {"on_each_member's_sign": {"agree": 0, "disagree": 0, "too_close_to_tell": 3}, "on_each_pair's_order": {"agree": 0, "disagree": 0, "too_close_to_tell": 3}, "mean_difference": 0.0, "mean_absolute_difference_as_percent_of_the_mean_size": null, "mean_absolute_difference_in_changes_between_members_as_percent_of_their_mean_size": null}, "RPBE against rev-vdW-DF2": {"on_each_member's_sign": {"agree": 0, "disagree": 0, "too_close_to_tell": 3}, "on_each_pair's_order": {"agree": 0, "disagree": 0, "too_close_to_tell": 3}, "mean_difference": 0.0, "mean_absolute_difference_as_percent_of_the_mean_size": null, "mean_absolute_difference_in_changes_between_members_as_percent_of_their_mean_size": null}}}]}